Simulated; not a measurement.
{"material": "amorphous Sb₁₆Si₁₀S₆₆.₆Te₇.₄", "family": "chalcogenide glasses", "design": {"Ge": 0, "As": 0, "Sb": 16, "Si": 10, "Ga": 0, "chalcogens": {"S": 90, "Te": 10}}, "nominal_atomic_percent": {"Sb": 16, "Si": 10, "S": 66.6, "Te": 7.4}, "method": "One small cell of this glass. Two learned potentials were used, both NEPs fitted to r²SCAN-D3. The second is the first, fitted further with 1,739 structures of Sb with S, Se or Te. The second quenched this cell from the melt, at the density of its own larger glasses. The first's quench, which is also among the runs, only gave the glass's own record its density. r²SCAN-D3 in the DFT code relaxed the atoms without spin, with the volume held, and HSE06 was run on the result. A gap lies between a cell's highest filled and lowest empty levels at Γ. The gap without tail states leaves about four orbitals per hundred atoms out of each band. The formation energy is from the elements' crystals, with no correction. The quench is many orders of magnitude faster than any real melt's, and the glass has no hydrogen or pores, so a deposited film may be denser or lighter. This composition may crystallise or unmix when it is really melted. The potentials' structures are approximate, which can leave the gaps a little too narrow, and the second's haven't been compared with measurements. No glass with Sb and without Ge was compared with measurements.", "check_against_measurements": "None of these values has been checked against measurements.", "atoms_in_the_cell": {"S": 52, "Sb": 12, "Si": 8, "Te": 6}, "shows_crystalline_order": false, "formation_energy_ev_per_atom": -0.24, "r2scan_gap_ev": null, "r2scan_gap_without_tail_states_ev": 1.817, "hse06_gap_ev": null, "hse06_gap_without_tail_states_ev": 2.355, "relaxation": {"converged": true, "largest_force_left_ev_per_angstrom": 0.028}, "structure_from_the_learned_potential": {"cubic_cell_side_angstrom": 13.083, "positions_angstrom": {"S": [[4.604, 6.613, 7.249], [10.624, 7.737, 2.101], [4.057, 10.822, 10.907], [6.723, 8.046, 1.313], [0.641, 9.899, 11.218], [2.664, 1.994, 8.963], [2.821, 4.056, 11.706], [1.392, 5.152, 8.533], [8.101, 9.739, 6.685], [10.485, 2.037, 3.742], [0.623, 3.022, 5.116], [6.703, 11.298, 1.953], [0.094, 12.601, 4.233], [1.724, 12.576, 0.701], [11.501, 0.948, 7.162], [7.311, 12.334, 9.749], [7.215, 12.993, 11.691], [11.159, 9.163, 8.91], [1.923, 10.291, 7.663], [4.765, 12.73, 7.331], [0.518, 6.327, 3.918], [9.842, 3.229, 0.51], [9.703, 5.074, 10.652], [4.865, 1.242, 0.876], [9.316, 11.081, 3.413], [3.896, 1.576, 4.478], [6.826, 0.32, 4.56], [5.032, 6.276, 3.81], [0.824, 2.511, 3.136], [4.106, 11.079, 4.603], [11.053, 11.05, 8.089], [7.279, 9.932, 0.651], [12.907, 3.062, 10.733], [11.764, 0.296, 1.272], [11.354, 8.914, 5.367], [1.568, 11.971, 8.773], [9.84, 12.074, 5.143], [1.344, 9.472, 3.436], [1.699, 0.146, 11.84], [8.314, 6.066, 3.894], [8.035, 6.421, 7.746], [13.054, 5.705, 0.256], [6.472, 3.314, 2.627], [1.459, 9.158, 12.956], [10.038, 6.406, 7.248], [6.623, 3.568, 11.715], [1.665, 7.6, 2.819], [4.316, 3.125, 8.446], [9.389, 8.959, 9.927], [6.222, 8.775, 9.489], [6.485, 3.635, 5.823], [3.077, 7.353, 10.417]], "Sb": [[8.921, 2.794, 11.288], [4.324, 10.358, 6.954], [5.23, 6.489, 9.614], [3.802, 8.741, 12.27], [11.842, 5.416, 2.36], [6.782, 7.99, 3.851], [9.462, 1.128, 1.666], [3.176, 4.65, 6.856], [5.285, 1.502, 11.528], [0.792, 3.415, 12.978], [11.68, 9.949, 3.165], [0.717, 0.799, 6.248]], "Si": [[2.066, 11.415, 10.763], [5.927, 2.216, 4.344], [4.867, 12.925, 5.244], [12.286, 1.101, 3.143], [6.596, 4.873, 4.073], [7.977, 8.456, 8.385], [10.153, 10.357, 6.3], [1.704, 3.624, 9.945]], "Te": [[8.092, 1.067, 8.426], [11.406, 3.15, 8.068], [8.445, 6.289, 12.317], [10.523, 8.122, 12.808], [4.131, 12.071, 1.117], [10.27, 4.439, 5.863]]}}, "structure_relaxed_by_dft": {"cubic_cell_side_angstrom": 13.083, "positions_angstrom": {"S": [[4.42, 6.719, 7.163], [11.519, 7.444, 2.322], [3.436, 11.1, 10.337], [6.159, 8.065, 0.962], [0.278, 9.67, 10.926], [2.624, 1.876, 8.914], [3.463, 3.984, 11.418], [1.44, 5.042, 8.438], [7.793, 8.996, 6.634], [10.25, 1.739, 4.199], [0.411, 2.905, 5.099], [6.252, 11.275, 1.598], [12.664, 12.396, 4.863], [1.549, 0.453, 12.637], [12.157, 1.046, 7.937], [8.339, 0.047, 9.615], [7.725, 0.206, 11.573], [10.709, 10.263, 8.692], [1.734, 9.705, 7.292], [4.398, 12.607, 7.601], [1.346, 6.619, 4.354], [9.971, 3.222, 1.043], [10.241, 5.116, 11.246], [4.995, 1.355, 0.547], [8.887, 9.401, 2.89], [4.022, 1.334, 4.485], [6.968, 0.439, 5.428], [4.968, 5.986, 3.172], [0.59, 2.093, 3.192], [4.518, 10.876, 4.785], [10.003, 11.618, 7.299], [6.857, 9.88, 0.225], [0.203, 3.407, 11.164], [11.426, 12.968, 1.625], [11.269, 8.864, 5.548], [0.763, 11.343, 8.035], [8.782, 11.016, 4.166], [1.235, 9.866, 3.693], [0.603, 0.152, 10.817], [8.238, 6.115, 3.868], [8.346, 6.261, 8.718], [1.356, 5.719, 0.734], [6.793, 2.972, 2.869], [1.248, 9.608, 12.752], [10.118, 6.325, 7.627], [6.946, 3.714, 11.927], [2.186, 8.112, 3.224], [4.263, 2.891, 8.114], [9.132, 9.67, 9.89], [6.151, 8.608, 9.767], [6.153, 3.926, 5.845], [2.84, 7.48, 10.398]], "Sb": [[9.301, 2.936, 11.779], [4.206, 10.188, 7.221], [4.897, 6.462, 9.567], [3.564, 9.189, 11.97], [13.082, 5.4, 2.604], [6.646, 8.074, 3.428], [9.265, 1.112, 2.019], [3.183, 4.653, 6.646], [5.679, 1.708, 11.284], [1.771, 3.116, 13.074], [11.826, 9.787, 3.309], [0.992, 0.793, 6.364]], "Si": [[1.343, 11.355, 10.142], [5.991, 2.153, 4.659], [4.943, 12.781, 5.551], [11.993, 0.746, 3.457], [6.531, 4.86, 3.9], [7.945, 8.362, 8.668], [9.552, 10.055, 5.923], [1.916, 3.631, 9.958]], "Te": [[8.568, 2.132, 8.429], [11.253, 3.248, 8.16], [8.922, 6.662, 12.58], [11.084, 8.154, 0.025], [4.114, 12.229, 0.829], [10.077, 4.659, 5.909]]}}, "notes_on_the_results": {"why_null": "Values of r2scan_gap_ev and hse06_gap_ev that aren't known to be sound are left out."}, "run_times": ["the first learned potential's quench at 0.5 K/ps in LAMMPS, 4 melts to a run, 4 runs (399 to 401 atoms): 6,005 to 6,737 s each on 4 vCPUs (AMD EPYC).", "the second learned potential's quench at 0.5 K/ps in LAMMPS, 16 melts to a run: 4,728 s on 16 vCPUs (Intel Xeon).", "the second learned potential's quench of small cells in LAMMPS, 6 cells to a run: 139 s on 8 vCPUs (AMD EPYC).", "r²SCAN-D3 relaxation of the atoms in the DFT code, 6 cells to a run: 246 s on 16 vCPUs (AMD EPYC).", "HSE06 single point, 6 cells to a run: 165 s on 16 vCPUs (Intel Xeon).", "r²SCAN-D3 single point, 6 cells to a run: 88 s on 16 vCPUs (Intel Xeon)."]}